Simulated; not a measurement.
{"material": "Fm-3m Mg₂Ge(111) on P-3c1 Mg₄Ta₂O₉(0001)", "family": "junctions of semiconductors and insulators", "design": {"substrate": "Mg4Ta2O9", "film": "Mg2Ge", "fit": 1}, "method": "One abrupt interface between two stoichiometric slabs in vacuum, at 0 K, with the film strained to the substrate. Indices are on the axes of each space group's standard setting. Each crystal was relaxed beforehand in r²SCAN+rVV10 in VASP. The learned potential PET-MAD ranked its faces and endings, and with D3 chose the arrangement, and but for magnetic metals and some other magnets set the film's thinning and inner displacements and each slab's far face, which DFT holds as they are. r²SCAN+rVV10 in our DFT code (PAW, 480 eV, dipole correction) relaxed up to 6 Å on each side of the interface, and the same atoms of each slab alone, for up to three pairs of endings. The values are those of the pair with the highest work of separation less the cost of its two cuts, which is the potential's less what the bare slabs gain in DFT. Band edges are those of the unstrained bulk crystals in HSE06, plus any spin–orbit shift from r²SCAN in VASP, lined up by the atoms' potentials in each slab's middle, and followed to the interface along any field there.", "check_against_measurements": {"summary": "The valence offsets were compared with published measurements on 103 pairs, whatever face was measured, and the conduction offsets on 40, many of them derived from measured gaps. They were 0.91 and 0.93 eV off (root mean square). Half of the valence offsets were within 0.38 eV, but 19 missed by over 1 eV, and the worst by 3.9 eV. Sorted afterwards, those with a face that is said to be made neutral by a partly filled plane, or with a warning of a field, did no better than predicting no change, and those with a gap of over 6 eV were about 1.2 eV off. The work and the dipole are unchecked. About a fifth of the library was added after this comparison: most of its magnets, ordered alloys and semimetals, every crystal of over 24 atoms, and those with Pr, Nd or a noble gas.", "properties": {"valence offset": {"bar": "missed, with a mean error in a change of 0.92 eV, against a bar of 0.35 and 1.76 for predicting no change", "least_change_taken_as_resolved": "0.95 eV"}, "conduction offset": {"bar": "missed, with a mean error in a change of 0.70 eV, against a bar of 0.35 and 1.42 for predicting no change", "least_change_taken_as_resolved": "0.95 eV"}}}, "known_limit": "Our DFT code often warns that a k-mesh, which is shifted off Γ, lacks the crystal's symmetry. For 107 bulk crystals with that warning, the HSE06 gaps were within 0.1 eV of VASP's. Its effect on the slabs is untested.", "warnings": ["Only those faces of Mg₄Ta₂O₉ that have small cells were tried, so it may have one of lower energy.", "Nothing tests how far the two crystals would react in time, or whether this interface could be grown. Other faces, endings or oxygen contents can give very different values."], "caution": "Some of these results are doubtful; see the notes after them.", "substrate": {"formula": "Mg4Ta2O9", "space_group": "P-3c1", "lattice_lengths_A": [5.135, 5.135, 13.96], "face": "(0001)", "cells_in_the_ending": 1, "outer_planes_before_relaxing": "Mg, O₃ at 1.0 Å, Ta at 1.8 Å, Mg at 2.4 Å", "on_the_relaxed_bare_face": "each element's outermost atom lies at a depth of 0.0 Å for Mg, 0.3 Å for O and 1.2 Å for Ta", "hse06_gap_eV": 5.89, "r2scan_rvv10_gap_without_spin_orbit_coupling_eV": 4.82, "spin_orbit_coupling_included": true, "bare_ionisation_energy_eV": 6.44, "bare_electron_affinity_eV": 0.55}, "film": {"formula": "Mg2Ge", "space_group": "Fm-3m", "lattice_lengths_A": [6.343, 6.343, 6.343], "face": "(111)", "cells_in_the_ending": 1, "outer_planes_before_relaxing": "Mg, Ge at 0.9 Å, Mg at 1.8 Å", "on_the_relaxed_bare_face": "each element's outermost atom lies at a depth of 0.0 Å for Mg and 0.7 Å for Ge", "note": "The lattice lengths are the unstrained crystal's, and the bare levels the strained film's.", "hse06_gap_eV": 0.42, "r2scan_rvv10_gap_without_spin_orbit_coupling_eV": 0.39, "spin_orbit_coupling_included": true, "bare_ionisation_energy_eV": 3.24, "bare_electron_affinity_eV": 2.82}, "fit": "4 cells of Mg₂Ge(111) on 3 of Mg₄Ta₂O₉(0001), with [1-10] along [1-100], in 68.5 Å² and 219 atoms; the film is strained by −0.8% and −0.8% in the plane and +0.5% along its normal", "values": {"valence_offset_eV": 4.91, "conduction_offset_eV": -0.56, "work_of_separation_J_per_m2": 1.16, "shortest_distance_across_A": 1.99, "interface_dipole_eV": 1.71, "alignment": "straddling (type I), with the lower conduction edge in Mg₂Ge and the higher valence edge in Mg₂Ge"}, "standard_errors": {}, "definitions": {"valence_offset_eV": "The film's valence edge less the substrate's.", "conduction_offset_eV": "The film's conduction edge less the substrate's.", "work_of_separation_J_per_m2": "The energy to part the interface into two relaxed slabs, with the film still strained.", "shortest_distance_across_A": "The shortest distance between an atom of the substrate and one of the film.", "interface_dipole_eV": "How far joining raises the film's levels against the substrate's, from where a common vacuum level puts them."}, "search": ["the learned potential PET-MAD, with D3's dispersion, relaxed 32 placings, and has a work of separation of 1.22 J/m² for this one", "Mg₄Ta₂O₉ ends, before relaxing and in one cell of its face, in Mg, O₃ at 1.0 Å, Ta at 1.8 Å, Mg at 2.4 Å", "Mg₂Ge ends, before relaxing and in one cell of its face, in Mg, Ge at 0.9 Å, Mg at 1.8 Å"], "other_endings": [], "bonding": "shortest distance across 1.99 Å (Mg–O, the film's atom first); contacts within 1.17 times their covalent radii and 0.7 Å of both atoms' shortest: Mg–O 10.2 per nm² at 1.99–2.16 Å, Ge–Mg 4.4 per nm² at 2.64–2.77 Å, Mg–Mg 2.9 per nm² at 2.77–3.23 Å", "structure": {"cell_A": [[0.0, 8.895, 0.0], [-7.703, -4.447, 0.0], [0.0, 0.0, 60.48]], "symbols": "Mg O O O Ta Mg O O O Mg Ta O O O Mg Mg O O O Ta Mg O O O Mg Ta O O O Mg Mg O O O Ta Mg O O O Mg Ta O O O Mg Mg O O O Ta Mg O O O Mg Ta O O O Mg Mg O O O Ta Mg O O O Mg Ta O O O Mg Mg O O O Ta Mg O O O Mg Ta O O O Mg Mg O O O Ta Mg O O O Mg Ta O O O Mg Mg O O O Ta Mg O O O Mg Ta O O O Mg Mg O O O Ta Mg O O O Mg Ta O O O Mg Mg Ge Mg Mg Ge Mg Mg Ge Mg Mg Ge Mg Mg Ge Mg Mg Ge Mg Mg Ge Mg Mg Ge Mg Mg Ge Mg Mg Ge Mg Mg Ge Mg Mg Ge Mg Mg Ge Mg Mg Ge Mg Mg Ge Mg Mg Ge Mg Mg Ge Mg Mg Ge Mg Mg Ge Mg Mg Ge Mg Mg Ge Mg Mg Ge Mg Mg Ge Mg Mg Ge Mg Mg Ge Mg Mg Ge Mg Mg Ge Mg Mg Ge Mg", "substrate_atoms": 135, "positions_from_the_learned_potential_A": [[-5.14, 2.96, 7.76], [-0.95, 1.39, 8.14], [-3.46, 0.12, 8.14], [-3.3, 2.93, 8.14], [-5.14, -0.0, 8.97], [-2.57, 1.48, 9.51], [-6.95, 3.15, 10.46], [-4.39, 1.3, 10.46], [-1.5, -0.0, 10.46], [-5.14, 2.96, 11.33], [-5.13, -0.0, 11.95], [-3.54, 3.02, 12.77], [-5.99, 4.32, 12.77], [-5.88, 1.55, 12.77], [-2.57, 1.48, 13.73], [-5.14, 2.96, 14.18], [-4.17, 1.42, 15.13], [-1.72, 0.13, 15.13], [-1.82, 2.9, 15.13], [-5.14, 0.0, 15.94], [-2.57, 1.48, 16.61], [-5.88, 1.29, 17.44], [-3.31, 3.16, 17.44], [-3.65, -0.0, 17.44], [-5.14, 2.96, 18.28], [-5.14, 0.0, 18.94], [-6.73, 3.02, 19.75], [-4.28, 4.32, 19.75], [-4.39, 1.55, 19.75], [-2.57, 1.48, 20.71], [-5.14, 2.96, 21.16], [-0.97, 1.42, 22.11], [-3.42, 0.13, 22.11], [-3.32, 2.9, 22.11], [-5.14, -0.0, 22.9], [-2.59, 1.48, 23.57], [-6.98, 3.19, 24.48], [-4.39, 1.28, 24.46], [-1.52, -0.0, 24.44], [-5.17, 2.99, 25.42], [-5.13, 0.04, 25.9], [-3.5, 3.02, 26.71], [-6.12, 4.44, 26.9], [-5.97, 1.51, 26.68], [-2.89, 1.53, 27.87], [-0.0, 2.96, 7.76], [-3.52, 5.83, 8.14], [-6.03, 4.57, 8.14], [-5.87, -1.52, 8.14], [-0.0, 8.89, 8.97], [-5.14, 5.93, 9.51], [-1.82, 3.15, 10.46], [-6.96, -3.15, 10.46], [-4.07, 4.44, 10.46], [-0.0, 2.96, 11.33], [-7.7, 4.45, 11.95], [-6.1, -1.42, 12.77], [-0.85, 4.32, 12.77], [-0.75, 1.55, 12.77], [-5.14, -2.96, 13.73], [0.0, 2.96, 14.18], [-6.73, -3.02, 15.13], [-4.28, 4.57, 15.13], [-4.39, -1.55, 15.13], [0.0, 0.0, 15.94], [-5.14, -2.96, 16.61], [-0.74, 1.29, 17.44], [-5.88, -1.29, 17.44], [-6.22, 4.45, 17.44], [0.0, 2.96, 18.28], [0.0, 0.0, 18.94], [-1.6, 3.02, 19.75], [-6.85, -0.13, 19.75], [-6.95, -2.9, 19.75], [-5.14, -2.96, 20.71], [0.0, 2.96, 21.16], [-3.54, 5.87, 22.11], [-5.99, 4.57, 22.11], [-5.88, -1.55, 22.11], [-7.7, 4.44, 22.91], [-5.14, 5.92, 23.57], [-1.84, 3.15, 24.38], [-6.97, -3.17, 24.45], [-4.08, 4.45, 24.46], [-7.7, -1.44, 25.11], [-0.1, 0.03, 25.94], [-6.18, -1.4, 26.67], [-0.81, 4.28, 26.6], [-0.93, 1.52, 26.76], [-5.03, -2.84, 27.28], [-2.57, 7.41, 7.76], [-6.08, 1.39, 8.14], [-0.89, 4.57, 8.14], [-0.73, 7.37, 8.14], [-2.57, 4.44, 8.97], [-0.0, 5.93, 9.51], [-4.39, -1.3, 10.46], [-1.82, 5.75, 10.46], [-6.64, -0.0, 10.46], [-2.57, 7.41, 11.33], [-2.57, 4.45, 11.95], [-0.97, 7.47, 12.77], [-3.42, -0.13, 12.77], [-3.32, 6.0, 12.77], [0.0, 5.93, 13.73], [-2.57, 7.41, 14.18], [-1.6, 5.87, 15.13], [-6.85, 0.13, 15.13], [-6.95, 2.9, 15.13], [-2.57, 4.45, 15.94], [0.0, 5.93, 16.61], [-3.31, 5.73, 17.44], [-0.74, 7.61, 17.44], [-1.08, 4.45, 17.44], [-2.57, 7.41, 18.28], [-2.57, 4.45, 18.94], [-4.17, -1.42, 19.75], [-1.72, -0.13, 19.75], [-1.82, 6.0, 19.75], [0.0, 5.93, 20.71], [-2.57, 7.41, 21.16], [-6.1, 1.42, 22.11], [-0.85, 4.57, 22.11], [-0.75, 7.34, 22.11], [-2.56, 4.45, 22.89], [-7.69, 1.51, 23.58], [-4.4, -1.3, 24.44], [-1.82, 5.72, 24.38], [-6.61, 0.01, 24.37], [-2.57, 7.36, 25.23], [-2.56, 4.38, 25.88], [-0.98, 7.44, 26.76], [-3.52, -0.16, 26.9], [-3.18, 5.99, 26.73], [-0.02, 5.87, 27.53], [-3.36, 4.41, 52.72], [-4.65, 2.19, 52.0], [-2.08, 2.19, 51.0], [-4.65, 2.19, 49.2], [-2.08, 2.19, 48.25], [-3.36, 4.41, 47.35], [-2.08, 2.19, 45.51], [-3.36, 4.41, 44.59], [-4.65, 2.19, 43.66], [-3.37, 4.41, 41.83], [-4.65, 2.19, 40.91], [-2.08, 2.19, 39.98], [-4.65, 2.19, 38.15], [-2.08, 2.19, 37.23], [-3.36, 4.41, 36.3], [-2.08, 2.19, 34.47], [-3.35, 4.41, 33.53], [-4.67, 2.21, 32.6], [-3.29, 4.34, 30.66], [-4.62, 2.17, 29.94], [-0.09, 2.86, 27.93], [-3.36, -0.04, 52.72], [-4.65, -2.26, 52.0], [-2.08, 6.63, 51.0], [-4.65, -2.26, 49.2], [-2.08, 6.63, 48.25], [-3.36, -0.04, 47.35], [-2.08, 6.63, 45.51], [-3.36, -0.04, 44.59], [-4.65, -2.26, 43.66], [-3.37, -0.04, 41.83], [-4.65, -2.26, 40.91], [-2.08, 6.64, 39.98], [-4.65, -2.26, 38.15], [-2.08, 6.63, 37.23], [-3.36, -0.04, 36.3], [-2.08, 6.63, 34.47], [-3.38, -0.05, 33.58], [-4.65, -2.3, 32.58], [-3.22, 0.05, 30.89], [-4.7, -2.38, 29.86], [-2.55, 7.37, 28.23], [-7.21, 2.19, 52.72], [-0.8, 4.41, 52.0], [-5.93, -0.04, 51.0], [-0.8, 4.41, 49.2], [-5.93, -0.04, 48.25], [-7.22, 2.19, 47.35], [-5.93, -0.04, 45.51], [-7.22, 2.19, 44.59], [-0.8, 4.41, 43.66], [-7.22, 2.19, 41.83], [-0.8, 4.41, 40.91], [-5.93, -0.04, 39.98], [-0.8, 4.41, 38.15], [-5.93, -0.04, 37.23], [-7.22, 2.19, 36.3], [-5.93, -0.04, 34.47], [-7.22, 2.2, 33.58], [-0.78, 4.43, 32.61], [-7.37, 2.28, 30.83], [-0.77, 4.51, 29.85], [-5.88, -0.04, 29.8], [-7.21, -2.26, 52.72], [-0.8, -0.04, 52.0], [-5.93, 4.41, 51.0], [-0.8, -0.04, 49.2], [-5.93, 4.41, 48.25], [-7.22, -2.26, 47.35], [-5.93, 4.41, 45.51], [-7.22, -2.26, 44.59], [-0.8, -0.04, 43.66], [-7.22, -2.26, 41.83], [-0.8, -0.04, 40.91], [-5.93, 4.41, 39.98], [-0.8, -0.04, 38.15], [-5.93, 4.41, 37.23], [-7.22, -2.26, 36.3], [-5.93, 4.41, 34.47], [-7.22, -2.25, 33.56], [-0.81, -0.04, 32.65], [-7.38, -2.34, 30.83], [-0.87, 0.01, 29.84], [-6.07, 4.14, 29.0]], "relaxed_positions_A": [[-5.14, 2.96, 7.76], [-0.95, 1.39, 8.14], [-3.46, 0.12, 8.14], [-3.3, 2.93, 8.14], [-5.14, -0.0, 8.97], [-2.57, 1.48, 9.51], [-6.95, 3.15, 10.46], [-4.39, 1.3, 10.46], [-1.5, -0.0, 10.46], [-5.14, 2.96, 11.33], [-5.13, -0.0, 11.95], [-3.54, 3.02, 12.77], [-5.99, 4.32, 12.77], [-5.88, 1.55, 12.77], [-2.57, 1.48, 13.73], [-5.14, 2.96, 14.18], [-4.17, 1.42, 15.13], [-1.72, 0.13, 15.13], [-1.82, 2.9, 15.13], [-5.14, 0.0, 15.94], [-2.57, 1.48, 16.61], [-5.88, 1.29, 17.44], [-3.31, 3.16, 17.44], [-3.65, 0.0, 17.44], [-5.14, 2.96, 18.28], [-5.14, 0.0, 18.94], [-6.73, 3.02, 19.75], [-4.28, 4.32, 19.75], [-4.39, 1.55, 19.75], [-2.57, 1.48, 20.71], [-5.14, 2.96, 21.16], [-0.97, 1.42, 22.11], [-3.42, 0.13, 22.11], [-3.32, 2.9, 22.11], [-5.14, -0.0, 22.92], [-2.59, 1.48, 23.58], [-6.97, 3.19, 24.47], [-4.4, 1.29, 24.45], [-1.51, -0.0, 24.43], [-5.16, 2.99, 25.44], [-5.13, 0.04, 25.91], [-3.49, 3.02, 26.71], [-6.1, 4.43, 26.89], [-5.97, 1.51, 26.68], [-2.89, 1.53, 27.91], [-0.0, 2.96, 7.76], [-3.52, 5.83, 8.14], [-6.03, 4.57, 8.14], [-5.87, -1.52, 8.14], [-0.0, 8.89, 8.97], [-5.14, 5.93, 9.51], [-1.82, 3.15, 10.46], [-6.96, -3.15, 10.46], [-4.07, 4.44, 10.46], [-0.0, 2.96, 11.33], [-7.7, 4.45, 11.95], [-6.1, -1.42, 12.77], [-0.85, 4.32, 12.77], [-0.75, 1.55, 12.77], [-5.14, -2.96, 13.73], [0.0, 2.96, 14.18], [-6.73, -3.02, 15.13], [-4.28, 4.57, 15.13], [-4.39, -1.55, 15.13], [0.0, 0.0, 15.94], [-5.14, -2.96, 16.61], [-0.74, 1.29, 17.44], [-5.88, -1.29, 17.44], [-6.22, 4.45, 17.44], [0.0, 2.96, 18.28], [0.0, 0.0, 18.94], [-1.6, 3.02, 19.75], [-6.85, -0.13, 19.75], [-6.95, -2.9, 19.75], [-5.14, -2.96, 20.71], [0.0, 2.96, 21.16], [-3.54, 5.87, 22.11], [-5.99, 4.57, 22.11], [-5.88, -1.55, 22.11], [-7.7, 4.44, 22.93], [-5.13, 5.92, 23.58], [-1.82, 3.15, 24.38], [-6.97, -3.17, 24.45], [-4.07, 4.45, 24.45], [-7.7, -1.46, 25.17], [-0.09, 0.02, 25.96], [-6.18, -1.39, 26.68], [-0.81, 4.29, 26.63], [-0.9, 1.54, 26.72], [-5.03, -2.84, 27.3], [-2.57, 7.41, 7.76], [-6.08, 1.39, 8.14], [-0.89, 4.57, 8.14], [-0.73, 7.37, 8.14], [-2.57, 4.44, 8.97], [-0.0, 5.93, 9.51], [-4.39, -1.3, 10.46], [-1.82, 5.75, 10.46], [-6.64, -0.0, 10.46], [-2.57, 7.41, 11.33], [-2.57, 4.45, 11.95], [-0.97, 7.47, 12.77], [-3.42, -0.13, 12.77], [-3.32, 6.0, 12.77], [0.0, 5.93, 13.73], [-2.57, 7.41, 14.18], [-1.6, 5.87, 15.13], [-6.85, 0.13, 15.13], [-6.95, 2.9, 15.13], [-2.57, 4.45, 15.94], [0.0, 5.93, 16.61], [-3.31, 5.73, 17.44], [-0.74, 7.61, 17.44], [-1.08, 4.45, 17.44], [-2.57, 7.41, 18.28], [-2.57, 4.45, 18.94], [-4.17, -1.42, 19.75], [-1.72, -0.13, 19.75], [-1.82, 6.0, 19.75], [0.0, 5.93, 20.71], [-2.57, 7.41, 21.16], [-6.1, 1.42, 22.11], [-0.85, 4.57, 22.11], [-0.75, 7.34, 22.11], [-2.56, 4.45, 22.91], [-7.69, 1.5, 23.6], [-4.39, -1.3, 24.44], [-1.82, 5.73, 24.38], [-6.62, -0.0, 24.37], [-2.57, 7.37, 25.26], [-2.55, 4.38, 25.9], [-0.99, 7.44, 26.75], [-3.51, -0.16, 26.89], [-3.2, 5.99, 26.73], [-0.01, 5.89, 27.59], [-3.36, 4.42, 52.78], [-4.64, 2.2, 52.06], [-2.07, 2.2, 51.06], [-4.64, 2.2, 49.26], [-2.08, 2.2, 48.31], [-3.36, 4.42, 47.4], [-2.08, 2.2, 45.57], [-3.36, 4.42, 44.65], [-4.64, 2.2, 43.72], [-3.36, 4.42, 41.89], [-4.64, 2.2, 40.97], [-2.08, 2.2, 40.04], [-4.65, 2.2, 38.21], [-2.08, 2.2, 37.28], [-3.36, 4.42, 36.36], [-2.08, 2.2, 34.52], [-3.34, 4.42, 33.57], [-4.65, 2.21, 32.66], [-3.29, 4.36, 30.71], [-4.61, 2.17, 29.98], [-0.09, 2.84, 27.99], [-3.36, -0.02, 52.78], [-4.64, -2.25, 52.06], [-2.07, 6.65, 51.06], [-4.64, -2.25, 49.26], [-2.08, 6.65, 48.31], [-3.36, -0.02, 47.4], [-2.08, 6.65, 45.57], [-3.36, -0.02, 44.65], [-4.64, -2.25, 43.72], [-3.36, -0.02, 41.89], [-4.64, -2.25, 40.97], [-2.08, 6.65, 40.04], [-4.65, -2.25, 38.21], [-2.08, 6.65, 37.28], [-3.36, -0.02, 36.36], [-2.08, 6.65, 34.52], [-3.38, -0.05, 33.61], [-4.65, -2.29, 32.63], [-3.2, 0.04, 30.9], [-4.71, -2.37, 29.88], [-2.54, 7.36, 28.25], [-7.21, 2.2, 52.78], [-0.79, 4.42, 52.06], [-5.93, -0.02, 51.06], [-0.79, 4.42, 49.26], [-5.93, -0.02, 48.31], [-7.21, 2.2, 47.4], [-5.93, -0.02, 45.57], [-7.21, 2.2, 44.65], [-0.79, 4.42, 43.72], [-7.21, 2.2, 41.89], [-0.79, 4.42, 40.97], [-5.93, -0.02, 40.04], [-0.79, 4.42, 38.21], [-5.93, -0.02, 37.28], [-7.21, 2.2, 36.36], [-5.93, -0.02, 34.52], [-7.22, 2.21, 33.61], [-0.77, 4.45, 32.67], [-7.37, 2.29, 30.86], [-0.78, 4.52, 29.87], [-5.87, -0.03, 29.81], [-7.21, -2.25, 52.78], [-0.79, -0.03, 52.06], [-5.93, 4.42, 51.06], [-0.79, -0.02, 49.26], [-5.93, 4.42, 48.31], [-7.21, -2.25, 47.4], [-5.93, 4.42, 45.57], [-7.21, -2.25, 44.65], [-0.79, -0.02, 43.72], [-7.21, -2.25, 41.89], [-0.79, -0.02, 40.97], [-5.93, 4.42, 40.04], [-0.79, -0.02, 38.21], [-5.93, 4.42, 37.28], [-7.21, -2.25, 36.36], [-5.93, 4.42, 34.52], [-7.21, -2.25, 33.6], [-0.81, -0.02, 32.71], [-7.37, -2.34, 30.88], [-0.86, 0.04, 29.77], [-6.05, 4.13, 29.01]], "largest_force_eV_per_A": 0.078}, "notes_on_the_results": {"warnings": ["The joined cell has rearranged, moving an atom of Mg in Mg₂Ge by 2.3 Å, and another search could end elsewhere."]}, "run_times": ["structure search with the learned potential PET-MAD and D3 (219 atoms): 551 s on 16 vCPUs (AMD EPYC).", "r²SCAN+rVV10 potentials and edges of a bulk crystal in our DFT code, 2 runs (3 to 30 atoms): 4 to 8 s each on 16 vCPUs (AMD EPYC).", "HSE06 band edges of a bulk crystal in our DFT code (30 atoms): 26 s on 60 vCPUs (AMD EPYC).", "HSE06 band edges of a bulk crystal in our DFT code (3 atoms): 9 s on 16 vCPUs (AMD EPYC).", "r²SCAN+rVV10 relaxation of a slab in our DFT code, 3 runs (84 to 219 atoms): 75 to 1,373 s each on 16 vCPUs (Intel Xeon).", "r²SCAN+rVV10 single point of a slab in our DFT code, 3 runs (84 to 219 atoms): 126 to 556 s each on 16 vCPUs (AMD EPYC, Intel Xeon)."]}